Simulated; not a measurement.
{"property": "binding of a point defect to a dislocation", "host": "Cu", "host_structure": "fcc", "dislocation": "1/2⟨110⟩ edge dislocation", "burgers_vector": "1/2⟨110⟩, 2.52 Å long", "line": "⟨112⟩", "glide_plane": "{111}", "defect": "Mn in place of Cu", "series": ["Substitutes for Cu, and its vacancy, at the 1/2⟨110⟩ edge dislocation in Cu, by defect", "Mn in place of Cu at the dislocations of Cu, by dislocation", "Substitutional Mn at the 1/2⟨110⟩ edge dislocation in fcc elements, by host"], "definition": "The defect's energy in the perfect crystal less that at its best place found at the core, each over the same cell without it, so that a positive value means attraction. The defect is defined by the atoms added and removed, and may take any shape.", "cell": "A periodic cell of 744 atoms, 8.7 Å long along the line, has two straight dislocations of opposite sign. Each lies 22 Å from the nearest other, and the cell was strained to cancel its mean normal stresses across the line, which leaves shear stresses of up to 0.7 GPa. Like dislocations repeat every 39 Å on a glide plane, which makes a split or spread core narrower than a lone one. One dislocation takes the defect.", "method": "Plane-wave PAW DFT in our DFT code, at 0 K, with no vibrations or spin–orbit coupling. Every run has a cutoff of 330 eV (the middle of its fade, and below the program's default for many elements), with our DFT code's larger frozen core for Cu, and Gaussian smearing of 0.25 eV. PBEsol relaxed the structures, at its own lattice. The values in r²SCAN and RPBE are single points on those, scaled to each one's own volume. Each supercell's energy follows our DFT code's search for lower electronic states, magnetic ones included. The reference is a perfect supercell of 288 atoms with the same length along the line. Forces are under 0.02 eV/Å, with the atoms over 10 Å across the line from the defect held, on a 1×1×2 k-mesh that is shifted by a quarter step. Half-shifted meshes of 1×2×6 and 3×3×7 in the two cells, run from the same moments with no new search, change PBEsol's binding by +0.00 eV, which is added to each method's value. They also decide between places within 0.08 eV.", "search": "At the core the learned potential PET-OMat made 47 relaxations, from unlike sites and from random leaps. DFT relaxed 6 structures: the lowest of those and some sites picked for their strain or bonding. The perfect crystal was searched likewise, with 1 in DFT.", "known_errors": "This kind of calculation narrowly missed its check against measurements. r²SCAN gave 9 of 13 bindings within a factor of 1.5 (median error 18%), while H in Al, N in Fe, O in Ta and Ag in Al were 36 to 70% too weak. Differences between like cases had 13 of 16 signs right, but a median error of 53%, where 50% was allowed. That covers only the hosts Al, Fe, Ni, Cu, Ag, Ta and W. In a test with embedded-atom potentials, this cell bound a vacancy 16% more strongly in Al and 26% more strongly in Cu than a cell over twice as wide. In 5 DFT repeats, a line at least half as long again changed the binding by 0.015 eV (3%) on average. In 11 random cases, a search twice as wide and from another seed changed none by over 0.03 eV (3%). On nine bindings in Al, Cu, Mo and W, eight of them in smaller cells, r²SCAN in VASP differed by 0.012 eV (2%) on average, and by at most 0.035 eV (9%). On 27 in Al, Nb and Ta it differed by 0.029 eV (4%) on average, and most for Fe, whose moments differed too: by 0.12 eV (14%) in Ta, and by 0.23 eV in Nb, where our DFT code found no binding. In 58 tests of r²SCAN, PBEsol and RPBE on small cells, these settings gave forces within 0.5% of those at 600 eV with the default cores.", "binding_energy_eV": {"PBEsol": 0.11, "r²SCAN": 0.16, "RPBE": 0.1}, "agreement": "All find attraction. They span 0.06 eV, or 49% of their mean size.", "by_place": {"about": "PBEsol's binding at each unlike place that it relaxed, on the relaxations' mesh, plus the finer meshes' change of the best place's binding. So the other rows can be 0.1 eV off.", "columns": ["x from the core's middle (Å)", "y", "the clean site's volume (% over the crystal's)", "nearest atoms", "binding (eV)"], "rows": [[4.1, 1.3, 5.9, "13 Cu at 2.47–2.96 Å", 0.11], [2.8, 1.3, 5.2, "12 Cu at 2.47–2.72 Å", 0.1], [-4.0, 3.3, 3.7, "12 Cu at 2.51–2.68 Å", 0.09], [15.9, -0.4, 0.0, "12 Cu at 2.53–2.54 Å", 0.01, "between the dislocations"], [-4.8, -2.9, -2.6, "12 Cu at 2.46–2.56 Å", -0.06], [4.8, -0.8, -2.5, "11 Cu at 2.42–2.57 Å", -0.1]]}, "structures_in_PBEsol": {"about": "Of the main states. Atoms are given in Å from the guest, with z along the line, and at the core y normal to {111}. The crystal's nearest neighbours are 2.52 Å apart. A Löwdin charge depends on its basis, and suits only a comparison of the two places.", "clean_core": {"atoms_unlike_the_crystal's_by_common_neighbour_analysis_in_4.36_ang_of_line": {"bcc": 2, "hcp": 10, "other": 8}}, "at_the_core": {"ang_from_the_core's_middle": 4.3, "side": "away from the extra half-plane (stretched)", "clean_site's_Voronoi_volume_percent_over_the_crystal's": 5.9, "nearest_atoms": "13 Cu at 2.47–2.96 Å", "ang_off_its_site": 0.02, "host_atoms_that_moved_over_0.3_bonds": 0, "Lowdin_charge_e": 0.25, "moment_added_to_the_cell_muB": 3.8, "guest's_Hirshfeld_moment_muB": 3.51, "atoms": ["Mn 0.00 0.00 0.00", "Cu -0.48 -2.13 -1.16", "Cu 0.73 -2.11 1.13", "Cu 1.30 2.08 0.60", "Cu -1.39 2.03 0.63", "Cu 1.37 0.04 2.15", "Cu -1.36 0.00 -2.17", "Cu -0.04 2.04 -1.58", "Cu -1.39 0.01 2.24", "Cu 1.37 0.05 -2.25", "Cu 2.71 0.10 -0.08", "Cu -2.72 0.01 0.06", "Cu -1.66 -2.07 0.97", "Cu 1.91 -2.03 -1.00", "Cu -0.04 2.02 2.78", "Cu -2.70 2.01 -1.55", "Cu 2.60 2.11 -1.61", "Cu -2.86 -2.06 -1.25"]}, "in_the_perfect_crystal": {"nearest_atoms": "12 Cu at 2.54 Å", "ang_off_its_site": 0.0, "host_atoms_that_moved_over_0.3_bonds": 0, "Lowdin_charge_e": 0.2, "moment_added_to_the_cell_muB": 3.8, "guest's_Hirshfeld_moment_muB": 3.37, "atoms": ["Mn 0.00 0.00 0.00", "Cu 1.27 0.00 -2.20", "Cu -1.27 0.00 2.20", "Cu -1.27 0.00 -2.20", "Cu 1.27 0.00 2.20", "Cu 0.00 2.07 -1.47", "Cu -1.27 2.07 0.73", "Cu -2.54 0.00 0.00", "Cu 2.54 0.00 0.00", "Cu 1.27 -2.07 -0.73", "Cu 1.27 2.07 0.73", "Cu 0.00 -2.07 1.47", "Cu -1.27 -2.07 -0.73", "Cu 0.00 2.06 2.90", "Cu 0.00 -2.06 -2.90", "Cu 2.52 2.06 -1.45", "Cu -2.52 2.06 -1.45", "Cu -2.52 -2.06 1.45", "Cu 2.52 -2.06 1.45"]}}, "run_times": ["PBEsol relaxation of the host alone in the dipole's cell, with a search for lower electronic states, in our DFT code (744 atoms): 177 s on one H200.", "a search of a defect's sites and shapes, with the learned potential PET-OMat, 2 runs (288 to 744 atoms): 90 to 113 s each on 16 vCPUs (AMD EPYC).", "PBEsol relaxation of the defect in the dipole's cell, with a search for lower electronic states, in our DFT code, 5 runs (744 atoms): 152 to 158 s each on one H200.", "PBEsol relaxation of the defect in the dipole's cell, with a search for lower electronic states, in our DFT code (744 atoms): 162 s on one H100.", "PBEsol single point of the host alone in the dipole's cell, on a finer mesh, in our DFT code (744 atoms): 38 s on one H200.", "PBEsol single point of the defect in the dipole's cell, on a finer mesh, in our DFT code, 3 runs (744 atoms): 94 to 110 s each on one H200.", "r²SCAN single point of the defect in the dipole's cell, with a search for lower electronic states, in our DFT code (744 atoms): 134 s on one H200.", "r²SCAN single point of the host alone in the dipole's cell, with a search for lower electronic states, in our DFT code (744 atoms): 252 s on one H200.", "RPBE single point of the defect in the dipole's cell, with a search for lower electronic states, in our DFT code (744 atoms): 132 s on one H200.", "RPBE single point of the host alone in the dipole's cell, with a search for lower electronic states, in our DFT code (744 atoms): 149 s on one H200.", "PBEsol relaxation of the host alone in the perfect supercell, with a search for lower electronic states, in our DFT code (288 atoms): 675 s on 16 vCPUs (AMD EPYC).", "PBEsol relaxation of the defect in the perfect supercell, with a search for lower electronic states, in our DFT code (288 atoms): 830 s on 16 vCPUs (AMD EPYC).", "PBEsol single point of the host alone in the perfect supercell, on a finer mesh, in our DFT code (288 atoms): 26 s on one H200.", "PBEsol single point of the defect in the perfect supercell, on a finer mesh, in our DFT code (288 atoms): 59 s on one H200.", "r²SCAN single point of the defect in the perfect supercell, with a search for lower electronic states, in our DFT code (288 atoms): 581 s on 16 vCPUs (AMD EPYC).", "r²SCAN single point of the host alone in the perfect supercell, with a search for lower electronic states, in our DFT code (288 atoms): 1,146 s on 16 vCPUs (AMD EPYC).", "RPBE single point of the defect in the perfect supercell, with a search for lower electronic states, in our DFT code (288 atoms): 625 s on 16 vCPUs (AMD EPYC).", "RPBE single point of the host alone in the perfect supercell, with a search for lower electronic states, in our DFT code (288 atoms): 707 s on 16 vCPUs (AMD EPYC)."]}